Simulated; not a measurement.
{"formula": "OsOF3", "space_group": "P2_12_12_1", "property": "magnetic ground state among collinear orders", "method": {"name": "r²SCAN", "program": "dft", "known_error": "On insulators without a U in our tests, it told rightly whether a magnet has a net moment or is an antiferromagnet in 124 of 135, missed measured ordered moments by 0.4 μB on average, and gave an order to 9 of 22 that really have none. Its competing phases and elements may have used any of our builds. Put on one zero, their energies agreed within 0.13 meV per atom in nine of ten, but about one magnetic run in fifty ended in another state."}, "notes": ["The moments are spins alone, and a site's is that within a sphere whose radius is about 0.4 of its atom's shortest bond. That holds only a third to three quarters of a 4d or 5d ion's spin.", "A label such as F1 counts that element's sites, in the structure's order.", "The values with spin–orbit coupling rest on a further run, with no atom moved and the spins started along c. All the others leave it out.", "With spin–orbit coupling a gap in r²SCAN is usually too narrow, so it needn't be nearer the real one than the gap without.", "The magnetic orders were compared without spin–orbit coupling, which is strong on Os, and can change which is lowest."], "caution": "Some of these results are doubtful; see the notes after them.", "structure": {"cell": {"a": 4.956, "b": 5.427, "c": 9.034}, "sites": [["Os", "4a", 0.1443, 0.1285, 0.1412], ["O", "4a", 0.0104, 0.3903, 0.2477], ["F", "4a", 0.0297, 0.8735, 0.7423], ["F", "4a", 0.1792, 0.631, 0.4984], ["F", "4a", 0.2124, 0.1064, 0.5116]], "relaxed_in": "r²SCAN", "starting_structure": "a guess, made by putting other elements into another crystal's structure, and relaxing or resizing it with learned potentials"}, "values": {"magnetic_order": "antiferromagnetic", "kind_of_order_is_decided_in_this_method": true, "net_moment_μB_per_formula_unit": 0.0, "site_moments_μB": {"Os": [0.77, -0.77], "O": [0.04, -0.04], "F1": [0.09, -0.09], "F3": [0.09, -0.09]}, "with_spin_orbit": {"sizes_of_spin_moments_μB": {"Os": 0.73}}, "without_it_on_the_same_k_points": {"sizes_of_spin_moments_μB": {"Os": 0.77}}, "list_of_orders": [{"order": "the ground state's order (spins opposed in all of the Os–Os pairs at 3.61 Å, all at 3.78 Å and none at 6.11 Å)", "energy_meV_per_magnetic_atom": -91}, {"order": "spins opposed in all of the Os–Os pairs at 3.61 Å, half at 3.78 Å and half at 6.11 Å", "energy_meV_per_magnetic_atom": -86}, {"order": "spins opposed in all of the Os–Os pairs at 3.61 Å, none at 3.78 Å and all at 6.11 Å", "energy_meV_per_magnetic_atom": -80}, {"order": "spins opposed in all of the Os–Os pairs at 3.61 Å (0.7 μB on only half of the Os)", "energy_meV_per_magnetic_atom": -44}, {"order": "no moments", "energy_meV_per_magnetic_atom": 0}]}, "ground_state": {"method": "r²SCAN", "program": "dft", "energy_above_hull_meV_per_atom": 0}, "notes_on_the_results": {"notes": ["By their coarse meshes of k-points, the list's energies can be several meV off.", "An estimate puts this formula's other structure higher. It rests on a stored DFT result in the DFT code's r²SCAN+rVV10, shifted by a fit to the scale of the DFT code's r²SCAN. Only the shift depends on a structure that a learned potential relaxed.", "Spins are opposed in all of the Os–Os pairs at 3.64 Å and in all at 3.79 Å. The spins form alternating (001) layers, 2.0 to 2.6 Å apart. The pairs that O bridges at over 140° are Os–O–Os at 3.64 Å (175°), all opposed.", "This is the lowest state found from 16 collinear starts. The list's distances and energies, per Os, are from rougher runs with fewer k-points, on the structure relaxed from parallel spins. With the two compared states relaxed and with the full k-points, this state lies 93 meV per Os below the state without moments. The list leaves out further states, from −4.3 up. In the list, the states at −44 and 0 are metals.", "Without a U, the gap in r²SCAN of a compound with moments on an open d shell can be several times too narrow."]}}